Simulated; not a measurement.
{"reaction": "VCl4 + (CH3)3CNH2 → V((CH3)3CNH)Cl3 + HCl", "what": "Protolysis in the gas: the (CH3)3CNH of (CH3)3CNH2 takes the place of Cl on V, and that leaves with its H.", "about": "One reaction of two uncharged molecules in the gas. The first is a precursor for atomic layer or chemical vapour deposition, a fragment of one or the product of its earlier exchanges, and the other a co-reactant, etchant, by-product or radical that it may meet. Such reactions run where doses overlap, and are only analogues of those on a surface. The reaction was listed by rule, so the same pair may react faster in another way, and its molecules may never have been made. Each is taken as a monomer, though some, such as BH3 and many of Al's, dimerise. Formulas show which atoms are joined, and no multiple bonds.", "method": {"program": "PySCF 2.15.1, in Gaussian basis sets with density fitting. Elements beyond Kr have scalar-relativistic core potentials, and lighter ones no relativity.", "search": "The learned potential OrbMol-v2 searched each molecule's shapes, conformers and spins. It sought the path from random guesses with the bonds half made, and by drawing the free molecules together, and followed each saddle down on both sides. Isomers of one complex are taken to interconvert freely.", "structures": "The lowest few forms of each molecule and the lowest path's saddles were relaxed in ωB97X-D3(BJ), in def2-TZVP with def2-SVP on C and H. So were that path's intermediates, and the reactants' complex and the deepest one where the potential binds them by over 34 kJ/mol, in one whole spin. That functional also gave the harmonic vibrations (by finite differences), the dipoles, the Mayer bond orders and the Hirshfeld charges, whose free atoms are spherical, spin-restricted Hartree–Fock ones.", "energies": "Single points on those structures in def2-TZVPD, with no counterpoise correction. ωB97M-V is the main method, and each molecule has the spin that is lowest in it. Open shells are unrestricted, and so is a singlet saddle, pair's complex or molecule with a partly filled d shell, where ωB97X-D3(BJ) finds that lower. Those states were tested for stability only in that functional, from which the others start. The d⁰ molecules of Cr, Ru and Os were tested too, unless a doubt says otherwise, but are taken as open shells only where all four functionals prefer that by 8 kJ/mol or more, since exact exchange favours it. Other singlet molecules are restricted and untested. r²SCAN has no exact exchange, and usually puts barriers too low. Spin–orbit coupling is left out, but for the levels of free O, OH and halogen atoms, which are from separate first-order PBE0 runs in our DFT code.", "thermal_terms": "Ideal gases at 1 bar, of rigid rotors with unscaled harmonic vibrations, each in one conformer. The entropy of modes under about 100 cm⁻¹ is damped by Grimme's formula. All the methods share these terms.", "rates": "Transition-state theory from the free reactants over each saddle, with Eckart's tunnelling. That is in series with their meeting, as hard spheres 5 Å across, and with the products' parting, by detailed balance with such a meeting (or for a single product, with its falling apart at kT/h). They're forward rates, in the limit of high pressure, with any complex in a steady state. An error of 10 kJ/mol changes one eightfold at 300 °C. The shared entropies' error can be tenfold too, and isn't in the spread."}, "known_errors": ["Against measurements on small molecules, ωB97M-V missed three of our five marks. Its reaction enthalpies are off by 7 kJ/mol on average (8%) in 27 cases with no transition metal, which passed, and by 20 (24%) in 14 with one, which missed. Its 16 rates of abstraction are off threefold on average, which passed. Its 12 other rates are off twentyfold, and their changes between like cases by 106%, which missed. The worst are its only two of transition metals: Ti(NMe2)4 with NH3 is ten million times too slow, for no known reason, and Fe(CO)4 with H2, which changes spin, 20,000 times too fast. Its 20 activation energies are off by 7 kJ/mol (42%), which missed. In that order CCSD(T), which lacks that Ti case, is off by 6%, 16%, elevenfold, eightfold and 21%. Four more cases have no calculated rate. Nearly all the rates are of silanes and germanes, and none is of Mo, W, Ru, Rh or Ir, nor of an exchange between centres, a silylation, an addition to an oxo or a transfer of O.", "In 47 random cases with a rate, most of them small, a separate search from other random starts gave one over ten times higher in 1 (2%), by 300,000 times, and over ten times lower in 2.", "DFT refines only the potential's lowest saddle for a stage, unless that fails. "], "molecules": {"VCl4": {"spin": "doublet", "reacting_bonds": ["V–Cl 2.12 Å, order 1.20"], "charges_e": ["V +0.34"], "dipole_D": 0.0, "symmetry_number": 12}, "(CH3)3CNH2": {"spin": "singlet", "reacting_bonds": ["H–N 1.02 Å, order 0.99"], "dipole_D": 1.29, "symmetry_number": 1}, "V((CH3)3CNH)Cl3": {"spin": "doublet", "reacting_bonds": ["V–N 1.77 Å, order 1.34"], "charges_e": ["V +0.36"], "dipole_D": 4.58, "symmetry_number": 1}, "HCl": {"spin": "singlet", "reacting_bonds": ["H–Cl 1.28 Å, order 0.99"], "dipole_D": 1.26, "symmetry_number": 1}}, "reaction_enthalpy_at_298_K_kJ_mol": {"ωB97M-V": -6.2, "PW6B95-D3(BJ)": -1.5, "PBE0-D3(BJ)": -3.6, "r²SCAN-D4": 2.9, "range": "9.1 kJ/mol, of values near zero", "signs": "differ"}, "of_which_zero_point_kJ_mol": -12.6, "reaction_entropy_at_298_K_J_mol_K": -10.0, "ωB97M-V_reaction_free_energy_at_1_bar_kJ_mol": {"100 °C": -2.0, "200 °C": -0.4, "300 °C": 1.1, "400 °C": 2.6}, "paths": [{"whole_spin": "doublet", "tries": 160, "path": "The lowest found. A lower one may exist.", "stages": [{"imaginary_mode_cm-1": "910i", "enthalpy_over_the_free_reactants_at_298_K_kJ_mol": {"ωB97M-V": 36.2, "PW6B95-D3(BJ)": 34.6, "PBE0-D3(BJ)": 24.3, "r²SCAN-D4": 23.6, "range": "12.6 kJ/mol, 42% of their mean size", "signs": "agree"}, "of_which_zero_point_kJ_mol": -11.0, "entropy_at_298_K_J_mol_K": -167.6, "parting": ["V–Cl 2.90 Å, order 0.34", "H–N 1.38 Å, order 0.28"], "forming": ["V–N 1.89 Å, order 0.95", "H–Cl 1.48 Å, order 0.63"], "charge_on_the_first_reactants_atoms_e": -0.23, "spin_on_them": 1.02, "structure_Å": "V 0.00 0.00 0.00; Cl -1.18 -1.57 -2.13; Cl 1.15 1.35 1.21; Cl -2.00 0.53 0.50; Cl 0.56 -1.91 0.78; C 2.49 -0.56 -1.89; H 1.91 -1.48 -2.03; H 2.74 -0.45 -0.82; H 3.44 -0.65 -2.44; C 1.72 0.66 -2.41; C 1.44 0.52 -3.91; H 0.83 1.36 -4.28; H 2.39 0.51 -4.47; H 0.90 -0.42 -4.13; C 2.47 1.96 -2.12; H 1.91 2.83 -2.48; H 3.45 1.94 -2.63; H 2.65 2.08 -1.04; N 0.40 0.70 -1.70; H -0.40 -0.32 -2.15; H -0.07 1.60 -1.85"}], "lowest_complexes_found": [{"what": "the reactants' complex", "enthalpy_over_the_free_reactants_at_298_K_kJ_mol": {"ωB97M-V": -69.5, "PW6B95-D3(BJ)": -69.9, "PBE0-D3(BJ)": -71.2, "r²SCAN-D4": -64.9, "range": "6.3 kJ/mol, 9% of their mean size", "signs": "agree"}, "entropy_at_298_K_J_mol_K": -166.3, "parting": ["V–Cl 2.17 Å, order 1.10", "H–N 1.02 Å, order 0.95"], "forming": ["V–N 2.24 Å, order 0.45", "H–Cl 2.62 Å, order 0.02"], "charge_on_the_first_reactants_atoms_e": -0.23, "spin_on_them": 1.0}]}], "rates": {"°C": [100, 200, 300, 400], "log10_rate_constant_cm3_per_molecule_and_s": {"ωB97M-V": [-20.1, -19.0, -18.2, -17.7], "PW6B95-D3(BJ)": [-19.9, -18.8, -18.1, -17.6], "PBE0-D3(BJ)": [-18.4, -17.7, -17.2, -16.8], "r²SCAN-D4": [-18.3, -17.6, -17.1, -16.7], "range": [1.8, 1.4, 1.1, 1.0]}, "ωB97M-V_log10_chance_per_collision": [-10.6, -9.5, -8.8, -8.3], "ωB97M-V_limited_at_300_°C_by": "a saddle", "ωB97M-V_tunnelling_factor_at_the_highest_saddle": [1.8, 1.4, 1.3, 1.2]}, "run_times": ["search over shapes, conformers and spins, with the learned potential OrbMol-v2, 4 runs (2 to 19 atoms): 10 to 71 s each on 4 vCPUs (AMD EPYC).", "ωB97X-D3(BJ) relaxations and vibrations, and single points in four functionals, in PySCF (5 atoms): 1,473 s on 16 vCPUs (AMD EPYC).", "ωB97X-D3(BJ) relaxations and vibrations, and single points in four functionals, in PySCF, 2 runs (2 to 16 atoms): 8 to 340 s each on 4 vCPUs (AMD EPYC).", "ωB97X-D3(BJ) relaxations and vibrations, and single points in four functionals, in PySCF (19 atoms): 4,331 s on 8 vCPUs (AMD EPYC).", "search for a reaction's path, with the learned potential OrbMol-v2, 2 runs (21 atoms): 379 to 742 s each on 16 vCPUs (AMD EPYC, Intel Xeon).", "ωB97X-D3(BJ) saddle search and vibrations, and single points in four functionals, in PySCF (21 atoms): 5,982 s on 16 vCPUs (AMD EPYC).", "ωB97X-D3(BJ) relaxation of a complex, its vibrations, and single points in four functionals, in PySCF (21 atoms): 4,919 s on 16 vCPUs (AMD EPYC)."]}